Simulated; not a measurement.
{"series": "Interstitials at the 1/2⟨111⟩ 71° mixed dislocation in W", "what_changes": "the defect", "about": "These values are gathered from the members' own records, and the series may have further members that aren't given here. A pair of members is compared in the methods that have both. The methods disagree on it if two put it in opposite orders, each by more than any stated margin, and it's otherwise too close to tell if one is within that margin. Signs are counted likewise. A percentage is null where the mean size is within the margin. Agreement between methods doesn't show that they're right.", "quantities": [{"quantity": "the binding energy at the best place found, in eV (positive for attraction)", "methods_and_checks": ["Plane-wave PAW DFT, on periodic arrays of dislocations 1 to 4 nm apart. PBEsol relaxed the structures, or RPBE those of Fe, Co and Ni, and the other methods are single points. This kind of calculation narrowly missed its check against measurements. r²SCAN gave 9 of 13 bindings within a factor of 1.5 (median error 18%), while H in Al, N in Fe, O in Ta and Ag in Al were 36 to 70% too weak. Differences between like cases had 13 of 16 signs right, but a median error of 53%, where 50% was allowed. That covers only the hosts Al, Fe, Ni, Cu, Ag, Ta and W."], "members": [{"member": "H", "PBEsol": 0.9, "r²SCAN": 0.9, "RPBE": 0.84}, {"member": "He", "PBEsol": 2.95, "r²SCAN": 3.07, "RPBE": 3.04}, {"member": "B", "PBEsol": 2.9, "r²SCAN": 2.89, "RPBE": 2.67}, {"member": "C", "PBEsol": 1.95, "r²SCAN": 1.9, "RPBE": 1.73}, {"member": "N", "PBEsol": 2.1, "r²SCAN": 2.16, "RPBE": 2.02}, {"member": "O", "PBEsol": 2.78, "r²SCAN": 2.86, "RPBE": 2.67}, {"member": "F", "PBEsol": 3.72, "r²SCAN": 3.82, "RPBE": 3.68}, {"member": "S", "PBEsol": 6.2, "r²SCAN": 6.31, "RPBE": 5.88}, {"member": "Cl", "PBEsol": 6.14, "r²SCAN": 6.36, "RPBE": 5.87}, {"member": "W", "note": "Its record lists doubts.", "PBEsol": 9.46, "r²SCAN": 9.75, "RPBE": 9.12}], "agreement": {"margin": 0.03, "all methods": {"on_each_member's_sign": {"agree": 10, "disagree": 0}, "on_each_pair's_order": {"agree": 43, "disagree": 1, "too_close_to_tell": 1}}, "r²SCAN against PBEsol": {"on_each_member's_sign": {"agree": 10, "disagree": 0}, "on_each_pair's_order": {"agree": 43, "disagree": 1, "too_close_to_tell": 1}, "mean_difference": 0.092, "mean_absolute_difference_as_percent_of_the_mean_size": 2.7, "mean_absolute_difference_in_changes_between_members_as_percent_of_their_mean_size": 4.2}, "RPBE against PBEsol": {"on_each_member's_sign": {"agree": 10, "disagree": 0}, "on_each_pair's_order": {"agree": 43, "disagree": 0, "too_close_to_tell": 2}, "mean_difference": -0.158, "mean_absolute_difference_as_percent_of_the_mean_size": 4.5, "mean_absolute_difference_in_changes_between_members_as_percent_of_their_mean_size": 5.7}}}]}